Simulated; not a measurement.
{"reaction": "ZrCl4 + CH3C(O)OH → Zr(CH3C(O)O)Cl3 + HCl", "what": "Protolysis in the gas: the CH3C(O)O of CH3C(O)OH takes the place of Cl on Zr, and that leaves with its H.", "abbreviations": {"CH3C(O)O": "acetate"}, "about": "One reaction of two uncharged molecules in the gas. The first is a precursor for atomic layer or chemical vapour deposition, a fragment of one or the product of its earlier exchanges, and the other a co-reactant, etchant, by-product or radical that it may meet. Such reactions run where doses overlap, and are only analogues of those on a surface. The reaction was listed by rule, so the same pair may react faster in another way, and its molecules may never have been made. Each is taken as a monomer, though some, such as BH3 and many of Al's, dimerise. Formulas show which atoms are joined, and no multiple bonds.", "method": {"program": "PySCF 2.15.1, in Gaussian basis sets with density fitting. Elements beyond Kr have scalar-relativistic core potentials, and lighter ones no relativity.", "search": "The learned potential OrbMol-v2 searched each molecule's shapes, conformers and spins. It sought the path from random guesses with the bonds half made, and by drawing the free molecules together, and followed each saddle down on both sides. Isomers of one complex are taken to interconvert freely.", "structures": "The lowest few forms of each molecule and the lowest path's saddles were relaxed in ωB97X-D3(BJ), in def2-TZVP with def2-SVP on C and H. So were that path's intermediates, and the reactants' complex and the deepest one where the potential binds them by over 34 kJ/mol, in one whole spin. That functional also gave the harmonic vibrations (by finite differences), the dipoles, the Mayer bond orders and the Hirshfeld charges, whose free atoms are spherical, spin-restricted Hartree–Fock ones.", "energies": "Single points on those structures in def2-TZVPD, with no counterpoise correction. ωB97M-V is the main method, and each molecule has the spin that is lowest in it. Open shells are unrestricted, and so is a singlet saddle, pair's complex or molecule with a partly filled d shell, where ωB97X-D3(BJ) finds that lower. Those states were tested for stability only in that functional, from which the others start. The d⁰ molecules of Cr, Ru and Os were tested too, unless a doubt says otherwise, but are taken as open shells only where all four functionals prefer that by 8 kJ/mol or more, since exact exchange favours it. Other singlet molecules are restricted and untested. r²SCAN has no exact exchange, and usually puts barriers too low. Spin–orbit coupling is left out, but for the levels of free O, OH and halogen atoms, which are from separate first-order PBE0 runs in our DFT code.", "CCSD(T)": "On restricted Hartree–Fock orbitals with a frozen core, in def2-TZVPP, plus MP2's change on going to def2-QZVPP. It isn't extrapolated to a complete basis. Transition metals' outer s and p shells, and the d shells of Ga to Br and In to I, are correlated in these valence bases with no counterpoise correction, which overbinds their saddles and complexes (by up to 26 kJ/mol, or 39%, in a few tests in MP2).", "thermal_terms": "Ideal gases at 1 bar, of rigid rotors with unscaled harmonic vibrations, each in one conformer. The entropy of modes under about 100 cm⁻¹ is damped by Grimme's formula. All the methods share these terms.", "rates": "Transition-state theory from the free reactants over each saddle, with Eckart's tunnelling. That is in series with their meeting, as hard spheres 5 Å across, and with the products' parting, by detailed balance with such a meeting (or for a single product, with its falling apart at kT/h). They're forward rates, in the limit of high pressure, with any complex in a steady state. An error of 10 kJ/mol changes one eightfold at 300 °C. The shared entropies' error can be tenfold too, and isn't in the spread."}, "known_errors": ["Against measurements on small molecules, ωB97M-V missed three of our five marks. Its reaction enthalpies are off by 7 kJ/mol on average (8%) in 27 cases with no transition metal, which passed, and by 20 (24%) in 14 with one, which missed. Its 16 rates of abstraction are off threefold on average, which passed. Its 12 other rates are off twentyfold, and their changes between like cases by 106%, which missed. The worst are its only two of transition metals: Ti(NMe2)4 with NH3 is ten million times too slow, for no known reason, and Fe(CO)4 with H2, which changes spin, 20,000 times too fast. Its 20 activation energies are off by 7 kJ/mol (42%), which missed. In that order CCSD(T), which lacks that Ti case, is off by 6%, 16%, elevenfold, eightfold and 21%. Four more cases have no calculated rate. Nearly all the rates are of silanes and germanes, and none is of Mo, W, Ru, Rh or Ir, nor of an exchange between centres, a silylation, an addition to an oxo or a transfer of O.", "In 47 random cases with a rate, most of them small, a separate search from other random starts gave one over ten times higher in 1 (2%), by 300,000 times, and over ten times lower in 2.", "DFT refines only the potential's lowest saddle for a stage, unless that fails. "], "molecules": {"ZrCl4": {"spin": "singlet", "reacting_bonds": ["Zr–Cl 2.31 Å, order 1.12"], "charges_e": ["Zr +0.63"], "dipole_D": 0.01, "symmetry_number": 12}, "CH3C(O)OH": {"spin": "singlet", "reacting_bonds": ["H–O 0.97 Å, order 0.95"], "dipole_D": 1.77, "symmetry_number": 1}, "Zr(CH3C(O)O)Cl3": {"spin": "singlet", "reacting_bonds": ["Zr–O 2.15 Å, order 0.59; summed over that group's 2 donor atoms, 1.09"], "charges_e": ["Zr +0.66"], "dipole_D": 4.64, "symmetry_number": 1}, "HCl": {"spin": "singlet", "reacting_bonds": ["H–Cl 1.28 Å, order 0.99"], "dipole_D": 1.26, "symmetry_number": 1}}, "reaction_enthalpy_at_298_K_kJ_mol": {"ωB97M-V": -16.7, "PW6B95-D3(BJ)": -10.1, "PBE0-D3(BJ)": -7.0, "r²SCAN-D4": -12.9, "CCSD(T)": -20.4, "range": "13.4 kJ/mol, 100% of their mean size", "signs": "agree"}, "of_which_zero_point_kJ_mol": -12.8, "reaction_entropy_at_298_K_J_mol_K": -10.6, "ωB97M-V_reaction_free_energy_at_1_bar_kJ_mol": {"100 °C": -12.2, "200 °C": -10.6, "300 °C": -9.1, "400 °C": -7.6}, "paths": [{"whole_spin": "singlet", "tries": 192, "path": "The lowest found. A lower one may exist.", "stages": [{"saddle_between": "the reactants' complex and the products' complex, by descents in DFT", "imaginary_mode_cm-1": "153i", "enthalpy_over_the_free_reactants_at_298_K_kJ_mol": {"ωB97M-V": -3.5, "PW6B95-D3(BJ)": 1.8, "PBE0-D3(BJ)": -0.6, "r²SCAN-D4": -7.9, "CCSD(T)": -2.6, "range": "9.7 kJ/mol, of values near zero", "signs": "too near zero to tell"}, "of_which_zero_point_kJ_mol": -8.1, "entropy_at_298_K_J_mol_K": -162.1, "parting": ["Zr–Cl 2.77 Å, order 0.39", "H–O 1.60 Å, order 0.12"], "forming": ["Zr–O 2.08 Å, order 0.67; summed over that group's 2 donor atoms, 0.82", "H–Cl 1.35 Å, order 0.80"], "charge_on_the_first_reactants_atoms_e": 0.02, "structure_Å": "Zr 0.00 0.00 0.00; Cl -0.30 1.83 1.41; Cl -2.23 -0.64 -0.18; Cl 1.19 -1.46 1.34; Cl 0.37 -1.82 -2.05; C 1.27 2.62 -3.09; H 2.34 2.45 -3.23; H 0.77 2.77 -4.06; H 1.16 3.52 -2.48; C 0.67 1.47 -2.36; O 1.24 1.10 -1.25; O -0.36 0.87 -2.74; H -0.11 -0.70 -2.63"}], "lowest_complexes_found": [{"what": "the reactants' complex", "enthalpy_over_the_free_reactants_at_298_K_kJ_mol": {"ωB97M-V": -86.3, "PW6B95-D3(BJ)": -80.1, "PBE0-D3(BJ)": -83.0, "r²SCAN-D4": -85.2, "range": "6.2 kJ/mol, 7% of their mean size", "signs": "agree"}, "entropy_at_298_K_J_mol_K": -155.0, "parting": ["Zr–Cl 2.41 Å, order 0.86", "H–O 0.99 Å, order 0.88"], "forming": ["Zr–O 2.25 Å, order 0.32", "H–Cl 2.11 Å, order 0.14"], "charge_on_the_first_reactants_atoms_e": -0.21}]}], "rates": {"°C": [100, 200, 300, 400], "log10_rate_constant_cm3_per_molecule_and_s": {"ωB97M-V": [-14.5, -14.4, -14.4, -14.3], "PW6B95-D3(BJ)": [-15.2, -15.0, -14.9, -14.7], "PBE0-D3(BJ)": [-14.9, -14.8, -14.7, -14.6], "r²SCAN-D4": [-13.8, -14.0, -14.0, -14.0], "CCSD(T)": [-14.6, -14.5, -14.5, -14.4], "range": [1.4, 1.0, 0.9, 0.7]}, "ωB97M-V_log10_chance_per_collision": [-5.0, -5.0, -5.0, -5.0], "ωB97M-V_limited_at_300_°C_by": "a saddle", "ωB97M-V_tunnelling_factor_at_the_highest_saddle": [1.0, 1.0, 1.0, 1.0]}, "run_times": ["search over shapes, conformers and spins, with the learned potential OrbMol-v2, 4 runs (2 to 11 atoms): 10 to 33 s each on 4 vCPUs (AMD EPYC, Intel Xeon).", "ωB97X-D3(BJ) relaxations and vibrations, and single points in four functionals, in PySCF, 2 runs (5 to 11 atoms): 164 to 1,041 s each on 8 vCPUs (AMD EPYC).", "ωB97X-D3(BJ) relaxations and vibrations, and single points in four functionals, in PySCF, 2 runs (2 to 8 atoms): 8 to 142 s each on 4 vCPUs (AMD EPYC).", "search for a reaction's path, with the learned potential OrbMol-v2, 2 runs (13 atoms): 292 to 476 s each on 16 vCPUs (AMD EPYC).", "ωB97X-D3(BJ) saddle search and vibrations, and single points in four functionals, in PySCF (13 atoms): 4,060 s on 16 vCPUs (AMD EPYC).", "ωB97X-D3(BJ) relaxation of a complex, its vibrations, and single points in four functionals, in PySCF (13 atoms): 1,295 s on 16 vCPUs (AMD EPYC).", "CCSD(T) in a triple-zeta basis, and MP2 in that and a quadruple-zeta one, in PySCF (13 atoms): 4,452 s on 32 vCPUs (AMD EPYC).", "CCSD(T) in a triple-zeta basis, and MP2 in that and a quadruple-zeta one, in PySCF, 2 runs (5 to 8 atoms): 94 to 273 s each on 8 vCPUs (AMD EPYC).", "CCSD(T) in a triple-zeta basis, and MP2 in that and a quadruple-zeta one, in PySCF (11 atoms): 3,083 s on 16 vCPUs (AMD EPYC).", "CCSD(T) in a triple-zeta basis, and MP2 in that and a quadruple-zeta one, in PySCF (2 atoms): 4 s on 4 vCPUs (AMD EPYC)."]}